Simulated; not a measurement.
{"formula": "Ba2ReO3N", "space_group": "Cmcm", "property": "orbital make-up of the electronic states", "method": {"name": "r²SCAN, with Löwdin's projections of the states", "program": "our DFT code", "known_error": "In our tests on 61 crystals, our DFT code and VASP agreed within 0.05 eV on a centre and 1 point on a share nine times in ten, but another choice of orbitals often changes a share by 10 to 60% of itself, and typically moves a centre by 0.1 eV, or by 0.3 for an early metal's d and 0.7 for a metal's p."}, "notes": ["Our DFT code projects the states on free atoms' orbitals, made orthogonal by Löwdin's method, and our own script averages over energy, so counts and shares are approximate.", "A shell's centre is the mean energy of the middle 80% of its filled states, over all its element's atoms, and its marks are the means around their 10% and 90% points. Its count includes its share of the bonds, so a formally empty shell has one too.", "What a shell has below the lowest energy that is counted, as in the 2s bands of N, O and F, is left out, so its count can be short.", "Energies are from the Fermi level, and states are counted down to −12 eV, or −17 for Ba 5p. A shell may have gaps between its marks, so its centre is a mean and needn't be a level. Weight in a distant band can pull a mark far out, and the centre too.", "Densities of states are of both spins, and are converged to about 5%, except beside narrow peaks and in dips. Those at the Fermi level are averaged over about 0.1 eV, so beside a steep edge they take in its tail.", "The rest of the states lies in shells that aren't named, such as most elements' outer s, or in no orbital, as between the atoms. Most metals' empty p shells aren't projected on, so their neighbours' counts and shares take in part of that weight.", "The empty d shell of Ba is projected on for the shares, and not for the counts.", "The d shell of Ba is wide enough to take in part of the neighbours' states, so its weight at the Fermi level can be too high.", "These states are calculated without spin–orbit coupling, which would split Ba 5p and Re 5d.", "The remaining notes are on the crystal's structure and ground state.", "Without a U, r²SCAN can turn an insulating oxide or halide with moments into a metal.", "r²SCAN can give a metal moments that are too large, or that the real one lacks, and can choose the wrong order."], "caution": "The crystal's structure or ground state is in some doubt; see the notes after the results.", "values": {"filled_shells": {"Ba 5p": {"electrons_per_atom": 5.9, "centre_eV": -12.8, "lower_mark_eV": -13.3, "upper_mark_eV": -11.3}, "Re 5d": {"electrons_per_atom": 4.6, "centre_eV": -4.35, "lower_mark_eV": -7.2, "upper_mark_eV": -0.3}, "O 2p": {"electrons_per_atom": 5.1, "centre_eV": -3.85, "lower_mark_eV": -5.9, "upper_mark_eV": -2.5}, "N 2p": {"electrons_per_atom": 4.0, "centre_eV": -4.97, "lower_mark_eV": -7.4, "upper_mark_eV": -2.6}}, "states_at_the_fermi_level_per_eV_per_atom": 0.32, "mean_states_per_eV_per_atom_in_ranges_from_the_fermi_level": {"−1.5 to 0 eV": 0.19, "−0.3 to 0 eV": 0.32, "0 to 0.3 eV": 0.26, "0 to 1.5 eV": 0.16}, "shares_at_the_fermi_level_percent": {"Re 5d": 66, "O 2p": 23, "Ba 5d": 6, "N 2p": 3, "the rest": 2}, "states_at_the_fermi_level_per_eV_per_atom_of_its_element": {"Ba 5d": 0.068, "Re 5d": 1.46, "O 2p": 0.17, "N 2p": 0.074}}, "structure": {"cell": {"a": 13.629, "b": 5.638, "c": 5.602}, "sites": [["Ba", "8g", 0.1474, 0.2361, 0.25], ["Re", "4c", 0, 0.721, 0.25], ["O", "4a", 0, 0, 0], ["O", "8g", 0.1521, 0.7494, 0.25], ["N", "4b", 0, 0.5, 0]], "relaxed_in": "r²SCAN", "starting_structure": "a guess, made by putting other elements into another crystal's structure, and relaxing or resizing it with learned potentials"}, "ground_state": {"method": "r²SCAN", "program": "our DFT code", "energy_above_hull_meV_per_atom": 0, "magnetic_order": "ferromagnetic", "kind_of_order_is_decided_in_this_method": false}, "notes_on_the_results": {"notes": ["Within 1.5 eV of the Fermi level the density of states, per eV and atom and averaged over about 0.1 eV, is highest (0.40) at the upper end of that range. Within 1.5 eV of the Fermi level it is lowest (0.022) at the lower end of that range.", "The remaining notes are on the crystal's structure and ground state.", "The magnetic order is undecided, since the lowest states are too close to rank with confidence."]}, "run_times": {"this_property": ["Our DFT code, r²SCAN single point with density of states, 2 runs (14 atoms, 7×7×7 k-mesh, 2,028-point k-mesh for the density of states, spin-polarised): 2.5 to 3.3 min each on 16 vCPUs (Intel Xeon).", "Of these, the runs added for the analysis of the shells (methods run: r²SCAN) used 41 vCPU-minutes.", "Of these, the runs added for the analysis of the Fermi level (methods run: r²SCAN) used 52 vCPU-minutes.", "A calculation may also rest on runs that weren't added for it."]}}